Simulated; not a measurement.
{"series": "On Cu(111) with an adatom, one Cu atom takes 2 Cl and then 1 of a neutral base", "what_changes": "the ligand", "about": "These values are gathered from the members' own records, and the series may have further members that aren't given here. A pair of members is compared in the methods that have both. The methods disagree on it if two put it in opposite orders, each by more than any stated margin, and it's otherwise too close to tell if one is within that margin. Signs are counted likewise. A percentage is null where the mean size is within the margin. Agreement between methods doesn't show that they're right.", "quantities": [{"quantity": "the energy to take up the last ligand, in eV", "methods_and_checks": ["A model of a step in thermal atomic layer etching. Materials and reagents are varied systematically, so this pair needn't be a known or workable etch. Each value is the energy of its equation's right side less the left, so a large positive one is a very unfavourable step. What isn't in square brackets is a gas. Each gas is the one written molecule, though some would condense or form dimers, as those of Al and Ga do strongly. Plane-wave PAW DFT, with no zero-point terms. Learned potentials proposed the structures, r²SCAN+rVV10 converged them, and any other method is a single point on those. RPBE has no dispersion term, so can put a state that dispersion binds, as it does a large adsorbed molecule, far too high. This sort of step hasn't been checked against measurements on surfaces."], "members": [{"member": "NH₃", "note": "One of its states wasn't found as a sound minimum, though it may have one."}, {"member": "N₂H₄", "note": "[Cu with 2 Cl] + N₂H₄ → [Cu with 2 Cl and 1 N₂H₄].", "r²SCAN+rVV10": -1.33, "rev-vdW-DF2": -1.09, "RPBE": -0.22}, {"member": "PMe₃", "note": "[Cu with 2 Cl] + PMe₃ → [Cu with 2 Cl and 1 PMe₃]. With 2 Cl and 1 PMe₃, a ligand is mainly bonded to a terrace atom. PMe₃ is trimethylphosphine. Its own record lists a doubt.", "r²SCAN+rVV10": -1.76, "rev-vdW-DF2": -1.46, "RPBE": -0.52}, {"member": "TMEDA", "note": "One of its states wasn't found as a sound minimum, though it may have one."}, {"member": "py", "note": "[Cu with 2 Cl] + pyridine → [Cu with 2 Cl and 1 py]. py is pyridine.", "r²SCAN+rVV10": -1.37, "rev-vdW-DF2": -1.08, "RPBE": 0.08}], "agreement": {"margin": 0.03, "all methods but RPBE": {"on_each_member's_sign": {"agree": 3, "disagree": 0}, "on_each_pair's_order": {"agree": 2, "disagree": 0, "too_close_to_tell": 1}}, "all methods": {"on_each_member's_sign": {"agree": 2, "disagree": 1}, "on_each_pair's_order": {"agree": 2, "disagree": 1}}, "rev-vdW-DF2 against r²SCAN+rVV10": {"on_each_member's_sign": {"agree": 3, "disagree": 0}, "on_each_pair's_order": {"agree": 2, "disagree": 0, "too_close_to_tell": 1}, "mean_difference": 0.277, "mean_absolute_difference_as_percent_of_the_mean_size": 18.6, "mean_absolute_difference_in_changes_between_members_as_percent_of_their_mean_size": 14.0}, "RPBE against r²SCAN+rVV10": {"on_each_member's_sign": {"agree": 2, "disagree": 1}, "on_each_pair's_order": {"agree": 2, "disagree": 1}, "mean_difference": 1.27, "mean_absolute_difference_as_percent_of_the_mean_size": 85.2, "mean_absolute_difference_in_changes_between_members_as_percent_of_their_mean_size": 79.1}}}, {"quantity": "the energy for the atom to leave with its ligands, in eV", "methods_and_checks": ["A model of a step in thermal atomic layer etching. Materials and reagents are varied systematically, so this pair needn't be a known or workable etch. Each value is the energy of its equation's right side less the left, so a large positive one is a very unfavourable step. What isn't in square brackets is a gas. Each gas is the one written molecule, though some would condense or form dimers, as those of Al and Ga do strongly. Plane-wave PAW DFT, with no zero-point terms. Learned potentials proposed the structures, r²SCAN+rVV10 converged them, and any other method is a single point on those. RPBE has no dispersion term, so can put a state that dispersion binds, as it does a large adsorbed molecule, far too high. This sort of step hasn't been checked against measurements on surfaces."], "members": [{"member": "NH₃", "note": "One of its states wasn't found as a sound minimum, though it may have one."}, {"member": "N₂H₄", "note": "[Cu with 2 Cl and 1 N₂H₄] → [flat surface] + CuCl₂(N₂H₄).", "r²SCAN+rVV10": 3.27, "rev-vdW-DF2": 2.81, "RPBE": 1.15}, {"member": "PMe₃", "note": "[Cu with 2 Cl and 1 PMe₃] → [flat surface] + CuCl₂(PMe₃). With 2 Cl and 1 PMe₃, a ligand is mainly bonded to a terrace atom. Its own record lists a doubt.", "r²SCAN+rVV10": 3.26, "rev-vdW-DF2": 2.76, "RPBE": 1.08}, {"member": "TMEDA", "note": "One of its states wasn't found as a sound minimum, though it may have one."}, {"member": "py", "note": "[Cu with 2 Cl and 1 py] → [flat surface] + CuCl₂(py).", "r²SCAN+rVV10": 3.32, "rev-vdW-DF2": 2.85, "RPBE": 0.95}], "agreement": {"margin": 0.03, "all methods but RPBE": {"on_each_member's_sign": {"agree": 3, "disagree": 0}, "on_each_pair's_order": {"agree": 2, "disagree": 0, "too_close_to_tell": 1}}, "all methods": {"on_each_member's_sign": {"agree": 3, "disagree": 0}, "on_each_pair's_order": {"agree": 0, "disagree": 2, "too_close_to_tell": 1}}, "rev-vdW-DF2 against r²SCAN+rVV10": {"on_each_member's_sign": {"agree": 3, "disagree": 0}, "on_each_pair's_order": {"agree": 2, "disagree": 0, "too_close_to_tell": 1}, "mean_difference": -0.477, "mean_absolute_difference_as_percent_of_the_mean_size": 14.5, "mean_absolute_difference_in_changes_between_members_as_percent_of_their_mean_size": 66.7}, "RPBE against r²SCAN+rVV10": {"on_each_member's_sign": {"agree": 3, "disagree": 0}, "on_each_pair's_order": {"agree": 0, "disagree": 2, "too_close_to_tell": 1}, "mean_difference": -2.22, "mean_absolute_difference_as_percent_of_the_mean_size": 67.7, "mean_absolute_difference_in_changes_between_members_as_percent_of_their_mean_size": 416.7}}}, {"quantity": "the energy of the whole removal from this site, in eV", "methods_and_checks": ["A model of a step in thermal atomic layer etching. Materials and reagents are varied systematically, so this pair needn't be a known or workable etch. Each value is the energy of its equation's right side less the left, so a large positive one is a very unfavourable step. What isn't in square brackets is a gas. Each gas is the one written molecule, though some would condense or form dimers, as those of Al and Ga do strongly. Plane-wave PAW DFT, with no zero-point terms. Learned potentials proposed the structures, r²SCAN+rVV10 converged them, and any other method is a single point on those. RPBE has no dispersion term, so can put a state that dispersion binds, as it does a large adsorbed molecule, far too high. This sort of step hasn't been checked against measurements on surfaces."], "members": [{"member": "NH₃", "note": "[surface] + 2 HCl + NH₃ → [flat surface] + CuCl₂(NH₃) + H₂.", "r²SCAN+rVV10": -0.81, "rev-vdW-DF2": -0.53, "RPBE": -0.58}, {"member": "N₂H₄", "note": "[surface] + 2 HCl + N₂H₄ → [flat surface] + CuCl₂(N₂H₄) + H₂.", "r²SCAN+rVV10": -0.99, "rev-vdW-DF2": -0.73, "RPBE": -0.71}, {"member": "PMe₃", "note": "[surface] + 2 HCl + PMe₃ → [flat surface] + CuCl₂(PMe₃) + H₂. Its own record lists a doubt.", "r²SCAN+rVV10": -1.42, "rev-vdW-DF2": -1.15, "RPBE": -1.08}, {"member": "TMEDA", "note": "[surface] + 2 HCl + TMEDA → [flat surface] + CuCl₂(TMEDA) + H₂.", "r²SCAN+rVV10": -1.49, "rev-vdW-DF2": -1.11, "RPBE": -0.68}, {"member": "py", "note": "[surface] + 2 HCl + pyridine → [flat surface] + CuCl₂(py) + H₂.", "r²SCAN+rVV10": -0.97, "rev-vdW-DF2": -0.68, "RPBE": -0.61}], "agreement": {"margin": 0.03, "all methods but RPBE": {"on_each_member's_sign": {"agree": 5, "disagree": 0}, "on_each_pair's_order": {"agree": 8, "disagree": 1, "too_close_to_tell": 1}}, "all methods": {"on_each_member's_sign": {"agree": 5, "disagree": 0}, "on_each_pair's_order": {"agree": 6, "disagree": 1, "too_close_to_tell": 3}}, "rev-vdW-DF2 against r²SCAN+rVV10": {"on_each_member's_sign": {"agree": 5, "disagree": 0}, "on_each_pair's_order": {"agree": 8, "disagree": 1, "too_close_to_tell": 1}, "mean_difference": 0.296, "mean_absolute_difference_as_percent_of_the_mean_size": 26.1, "mean_absolute_difference_in_changes_between_members_as_percent_of_their_mean_size": 14.4}, "RPBE against r²SCAN+rVV10": {"on_each_member's_sign": {"agree": 5, "disagree": 0}, "on_each_pair's_order": {"agree": 6, "disagree": 1, "too_close_to_tell": 3}, "mean_difference": 0.404, "mean_absolute_difference_as_percent_of_the_mean_size": 35.6, "mean_absolute_difference_in_changes_between_members_as_percent_of_their_mean_size": 68.5}}}, {"quantity": "the energy of the whole removal from the bulk crystal, in eV", "methods_and_checks": ["A model of a step in thermal atomic layer etching. Materials and reagents are varied systematically, so this pair needn't be a known or workable etch. Each value is the energy of its equation's right side less the left, so a large positive one is a very unfavourable step. What isn't in square brackets is a gas. Each gas is the one written molecule, though some would condense or form dimers, as those of Al and Ga do strongly. Plane-wave PAW DFT, with no zero-point terms. Learned potentials proposed the structures, r²SCAN+rVV10 converged them, and any other method is a single point on those. RPBE has no dispersion term, so can put a state that dispersion binds, as it does a large adsorbed molecule, far too high. This sort of step hasn't been checked against measurements on surfaces."], "members": [{"member": "NH₃", "note": "[Cu's share of the crystal] + 2 HCl + NH₃ → CuCl₂(NH₃) + H₂.", "r²SCAN+rVV10": 0.16, "rev-vdW-DF2": 0.3, "RPBE": 0.14}, {"member": "N₂H₄", "note": "[Cu's share of the crystal] + 2 HCl + N₂H₄ → CuCl₂(N₂H₄) + H₂.", "r²SCAN+rVV10": -0.02, "rev-vdW-DF2": 0.09, "RPBE": 0.01}, {"member": "PMe₃", "note": "[Cu's share of the crystal] + 2 HCl + PMe₃ → CuCl₂(PMe₃) + H₂. Its own record lists a doubt.", "r²SCAN+rVV10": -0.46, "rev-vdW-DF2": -0.32, "RPBE": -0.36}, {"member": "TMEDA", "note": "[Cu's share of the crystal] + 2 HCl + TMEDA → CuCl₂(TMEDA) + H₂.", "r²SCAN+rVV10": -0.52, "rev-vdW-DF2": -0.29, "RPBE": 0.04}, {"member": "py", "note": "[Cu's share of the crystal] + 2 HCl + pyridine → CuCl₂(py) + H₂.", "r²SCAN+rVV10": 0.0, "rev-vdW-DF2": 0.15, "RPBE": 0.1}], "agreement": {"margin": 0.03, "all methods but RPBE": {"on_each_member's_sign": {"agree": 3, "disagree": 0, "too_close_to_tell": 2}, "on_each_pair's_order": {"agree": 8, "disagree": 0, "too_close_to_tell": 2}}, "all methods": {"on_each_member's_sign": {"agree": 2, "disagree": 1, "too_close_to_tell": 2}, "on_each_pair's_order": {"agree": 7, "disagree": 1, "too_close_to_tell": 2}}, "rev-vdW-DF2 against r²SCAN+rVV10": {"on_each_member's_sign": {"agree": 3, "disagree": 0, "too_close_to_tell": 2}, "on_each_pair's_order": {"agree": 8, "disagree": 0, "too_close_to_tell": 2}, "mean_difference": 0.154, "mean_absolute_difference_as_percent_of_the_mean_size": 66.4, "mean_absolute_difference_in_changes_between_members_as_percent_of_their_mean_size": 13.7}, "RPBE against r²SCAN+rVV10": {"on_each_member's_sign": {"agree": 2, "disagree": 1, "too_close_to_tell": 2}, "on_each_pair's_order": {"agree": 7, "disagree": 1, "too_close_to_tell": 2}, "mean_difference": 0.154, "mean_absolute_difference_as_percent_of_the_mean_size": 69.8, "mean_absolute_difference_in_changes_between_members_as_percent_of_their_mean_size": 67.6}}}]}